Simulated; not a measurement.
{"step": "CH3NH2* → CH3NH* + H*", "face": "Cu(111)", "method": "r²SCAN+rVV10 single points in two plane-wave PAW programs, our DFT code and VASP 6.6.1 (at 600 eV, mostly on its GW or hard potentials, with real-space projectors and from a rough start in RPBE), on a saddle and the minima on its two sides, as rev-vdW-DF2 made them from a learned potential's path. They share the slab of 64 atoms, the k-mesh and the smearing. Both values are without spin, so that they can be compared. rev-vdW-DF2 found no moment at the saddle, though r²SCAN may have a lower, magnetic state. The minima needn't be the lowest states of the reactants and products, and a star marks what is adsorbed. This tests the programs, and says nothing of the functional's own error.", "bonded": {"before": "N to 1 Cu", "top": "N to 2 Cu; H to 1 Cu", "after": "N to 2 Cu; H to 2 Cu"}, "top_above_the_minimum_before_it_eV": {"our DFT code": 1.589, "VASP": 1.581, "difference": "0.008 eV, 0.5% of their mean size"}, "top_above_the_minimum_after_it_eV": {"our DFT code": 0.911, "VASP": 0.909, "difference": "0.002 eV, 0.2% of their mean size"}, "run_times": ["r²SCAN+rVV10 single point on a slab in our DFT code, with a search for lower electronic states, 3 runs (71 atoms): 163 to 381 s each on 16 vCPUs (AMD EPYC, Intel Xeon)."]}